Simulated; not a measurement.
{"reaction": "Ru(CO)3 + HF → RuHF(CO)3", "what": "Oxidative addition in the gas: the metal inserts into the F–H bond of HF.", "about": "One reaction of two uncharged molecules in the gas. The first is a precursor for atomic layer or chemical vapour deposition, a fragment of one or the product of its earlier exchanges, and the other a co-reactant, etchant, by-product or radical that it may meet. Such reactions run where doses overlap, and are only analogues of those on a surface. The reaction was listed by rule, so the same pair may react faster in another way, and its molecules may never have been made. Each is taken as a monomer, though some, such as BH3 and many of Al's, dimerise. Formulas show which atoms are joined, and no multiple bonds.", "method": {"program": "PySCF 2.15.1, in Gaussian basis sets with density fitting. Elements beyond Kr have scalar-relativistic core potentials, and lighter ones no relativity.", "search": "The learned potential OrbMol-v2 searched each molecule's shapes, conformers and spins. It sought the path from random guesses with the bonds half made, and by drawing the free molecules together, and followed each saddle down on both sides. Isomers of one complex are taken to interconvert freely.", "structures": "The lowest few forms of each molecule and the lowest path's saddles were relaxed in ωB97X-D3(BJ), in def2-TZVP with def2-SVP on C and H. So were that path's intermediates, and the reactants' complex and the deepest one where the potential binds them by over 34 kJ/mol, in one whole spin. That functional also gave the harmonic vibrations (by finite differences), the dipoles, the Mayer bond orders and the Hirshfeld charges, whose free atoms are spherical, spin-restricted Hartree–Fock ones.", "energies": "Single points on those structures in def2-TZVPD, with no counterpoise correction. ωB97M-V is the main method, and each molecule has the spin that is lowest in it. Open shells are unrestricted, and so is a singlet saddle, pair's complex or molecule with a partly filled d shell, where ωB97X-D3(BJ) finds that lower. Those states were tested for stability only in that functional, from which the others start. The d⁰ molecules of Cr, Ru and Os were tested too, unless a doubt says otherwise, but are taken as open shells only where all four functionals prefer that by 8 kJ/mol or more, since exact exchange favours it. Other singlet molecules are restricted and untested. r²SCAN has no exact exchange, and usually puts barriers too low. Spin–orbit coupling is left out, but for the levels of free O, OH and halogen atoms, which are from separate first-order PBE0 runs in our DFT code.", "CCSD(T)": "On restricted Hartree–Fock orbitals with a frozen core, in def2-TZVPP, plus MP2's change on going to def2-QZVPP. It isn't extrapolated to a complete basis. Transition metals' outer s and p shells, and the d shells of Ga to Br and In to I, are correlated in these valence bases with no counterpoise correction, which overbinds their saddles and complexes (by up to 26 kJ/mol, or 39%, in a few tests in MP2).", "thermal_terms": "Ideal gases at 1 bar, of rigid rotors with unscaled harmonic vibrations, each in one conformer. The entropy of modes under about 100 cm⁻¹ is damped by Grimme's formula. All the methods share these terms.", "rates": "Transition-state theory from the free reactants over each saddle, with Eckart's tunnelling. That is in series with their meeting, as hard spheres 5 Å across, and with the products' parting, by detailed balance with such a meeting (or for a single product, with its falling apart at kT/h). They're forward rates, in the limit of high pressure, with any complex in a steady state. An error of 10 kJ/mol changes one eightfold at 300 °C. The shared entropies' error can be tenfold too, and isn't in the spread."}, "known_errors": ["Against measurements on small molecules, ωB97M-V missed three of our five marks. Its reaction enthalpies are off by 7 kJ/mol on average (8%) in 27 cases with no transition metal, which passed, and by 20 (24%) in 14 with one, which missed. Its 16 rates of abstraction are off threefold on average, which passed. Its 12 other rates are off twentyfold, and their changes between like cases by 106%, which missed. The worst are its only two of transition metals: Ti(NMe2)4 with NH3 is ten million times too slow, for no known reason, and Fe(CO)4 with H2, which changes spin, 20,000 times too fast. Its 20 activation energies are off by 7 kJ/mol (42%), which missed. In that order CCSD(T), which lacks that Ti case, is off by 6%, 16%, elevenfold, eightfold and 21%. Four more cases have no calculated rate. Nearly all the rates are of silanes and germanes, and none is of Mo, W, Ru, Rh or Ir, nor of an exchange between centres, a silylation, an addition to an oxo or a transfer of O.", "In 47 random cases with a rate, most of them small, a separate search from other random starts gave one over ten times higher in 1 (2%), by 300,000 times, and over ten times lower in 2.", "DFT refines only the potential's lowest saddle for a stage, unless that fails. "], "molecules": {"Ru(CO)3": {"spin": "singlet", "other_spins_over_it_kJ_mol": {"triplet": {"ωB97M-V": 24.8, "PW6B95-D3(BJ)": 34.9, "PBE0-D3(BJ)": 30.8, "r²SCAN-D4": 33.9}}, "charges_e": ["Ru +0.20"], "dipole_D": 2.7, "symmetry_number": 1}, "HF": {"spin": "singlet", "reacting_bonds": ["F–H 0.93 Å, order 0.97"], "charges_e": ["F -0.22"], "dipole_D": 1.9, "symmetry_number": 1}, "RuHF(CO)3": {"spin": "singlet", "reacting_bonds": ["Ru–F 1.95 Å, order 0.65", "Ru–H 1.54 Å, order 0.93"], "charges_e": ["Ru +0.32"], "dipole_D": 2.55, "symmetry_number": 1}}, "the_parted_bond_in_the_product": "F–H 2.88 Å, order 0.00", "reaction_enthalpy_at_298_K_kJ_mol": {"ωB97M-V": -152.6, "PW6B95-D3(BJ)": -132.5, "PBE0-D3(BJ)": -131.2, "r²SCAN-D4": -151.9, "CCSD(T)": -136.2, "range": "21.4 kJ/mol, 15% of their mean size", "signs": "agree"}, "of_which_zero_point_kJ_mol": 5.3, "reaction_entropy_at_298_K_J_mol_K": -142.3, "ωB97M-V_reaction_free_energy_at_1_bar_kJ_mol": {"100 °C": -99.3, "200 °C": -84.7, "300 °C": -70.2, "400 °C": -55.7}, "paths": [{"whole_spin": "singlet", "tries": 192, "path": "The lowest found. A lower one may exist.", "stages": [{"saddle_between": "the reactants' complex and the product, by descents in DFT", "imaginary_mode_cm-1": "1194i", "enthalpy_over_the_free_reactants_at_298_K_kJ_mol": {"ωB97M-V": -17.0, "PW6B95-D3(BJ)": -9.7, "PBE0-D3(BJ)": -11.5, "r²SCAN-D4": -32.7, "CCSD(T)": -9.5, "range": "23.2 kJ/mol, 144% of their mean size", "signs": "agree"}, "of_which_zero_point_kJ_mol": -1.8, "entropy_at_298_K_J_mol_K": -142.9, "parting": ["F–H 1.26 Å, order 0.38"], "forming": ["Ru–F 2.13 Å, order 0.32", "Ru–H 1.65 Å, order 0.58"], "charge_on_the_first_reactants_atoms_e": 0.2, "structure_Å": "Ru 0.00 0.00 0.00; C 0.63 1.71 0.73; O 0.93 2.72 1.13; C -0.92 -1.50 -0.87; O -1.51 -2.32 -1.38; C -1.13 -0.17 1.45; O -1.88 -0.24 2.32; F 0.63 0.66 -1.92; H -0.46 0.88 -1.32"}], "lowest_complexes_found": [{"what": "the reactants' complex", "enthalpy_over_the_free_reactants_at_298_K_kJ_mol": {"ωB97M-V": -50.2, "PW6B95-D3(BJ)": -47.0, "PBE0-D3(BJ)": -47.1, "r²SCAN-D4": -57.2, "range": "10.2 kJ/mol, 20% of their mean size", "signs": "agree"}, "entropy_at_298_K_J_mol_K": -120.8, "parting": ["F–H 0.94 Å, order 0.92"], "forming": ["Ru–F 2.31 Å, order 0.15", "Ru–H 2.71 Å, order 0.00"], "charge_on_the_first_reactants_atoms_e": -0.16}]}], "rates": {"°C": [100, 200, 300, 400], "log10_rate_constant_cm3_per_molecule_and_s": {"ωB97M-V": [-11.5, -11.9, -12.1, -12.2], "PW6B95-D3(BJ)": [-12.5, -12.7, -12.7, -12.7], "PBE0-D3(BJ)": [-12.3, -12.5, -12.6, -12.6], "r²SCAN-D4": [-9.6, -10.2, -10.6, -11.0], "CCSD(T)": [-12.6, -12.7, -12.7, -12.8], "range": [3.0, 2.5, 2.1, 1.8]}, "ωB97M-V_log10_chance_per_collision": [-2.2, -2.6, -2.9, -3.0], "ωB97M-V_limited_at_300_°C_by": "a saddle", "ωB97M-V_tunnelling_factor_at_the_highest_saddle": [1.0, 1.0, 1.0, 1.0]}, "doubts": ["A single product has to lose its energy in collisions, so at a reactor's low pressure the rate can be far lower, or the product may fall apart in another way.", "Some of these results are doubtful; see the notes after them."], "notes_on_the_results": {"doubts": ["Its highest saddle lies below the free reactants in electronic energy, where transition-state theory overstates the rate. No barrier was sought on the way into the complex before it."]}, "run_times": ["search over shapes, conformers and spins, with the learned potential OrbMol-v2, 3 runs (2 to 9 atoms): 12 to 37 s each on 4 vCPUs (AMD EPYC).", "ωB97X-D3(BJ) relaxations and vibrations, and single points in four functionals, in PySCF (7 atoms): 2,495 s on 16 vCPUs (Intel Xeon).", "ωB97X-D3(BJ) relaxations and vibrations, and single points in four functionals, in PySCF (2 atoms): 10 s on 4 vCPUs (AMD EPYC).", "ωB97X-D3(BJ) relaxations and vibrations, and single points in four functionals, in PySCF (9 atoms): 1,654 s on 8 vCPUs (AMD EPYC).", "search for a reaction's path, with the learned potential OrbMol-v2, 2 runs (9 atoms): 144 to 271 s each on 16 vCPUs (AMD EPYC).", "ωB97X-D3(BJ) saddle search and vibrations, and single points in four functionals, in PySCF (9 atoms): 3,035 s on 8 vCPUs (AMD EPYC).", "ωB97X-D3(BJ) relaxation of a complex, its vibrations, and single points in four functionals, in PySCF (9 atoms): 1,432 s on 8 vCPUs (AMD EPYC).", "CCSD(T) in a triple-zeta basis, and MP2 in that and a quadruple-zeta one, in PySCF, 2 runs (9 atoms): 1,308 to 3,845 s each on 16 vCPUs (AMD EPYC, Intel Xeon).", "CCSD(T) in a triple-zeta basis, and MP2 in that and a quadruple-zeta one, in PySCF (7 atoms): 1,041 s on 8 vCPUs (AMD EPYC).", "CCSD(T) in a triple-zeta basis, and MP2 in that and a quadruple-zeta one, in PySCF (2 atoms): 4 s on 4 vCPUs (AMD EPYC)."]}